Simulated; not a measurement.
{"title": "Ordered monolayers of R–NH₂ (R = phenyl) on bare Cu₂O(111)", "method": "Plane-wave PAW DFT in VASP 6.6.1, at 0 K with no vibrations. rev-vdW-DF2 relaxed the structures, and r²SCAN+rVV10, optB88-vdW and BEEF-vdW are single points on those. The three vdW-DFs use VASP's recommended PAW datasets at 500 eV, and r²SCAN+rVV10 harder ones at 600 eV. The single points have real-space projectors, a dipole correction and on a metal a finer mesh of k-points than the relaxations. Smearing is Gaussian, of 0.15 eV on a metal and otherwise 0.03, and energies are extrapolated to none. At each density, rigid molecules with extended chains were packed from random starts, the learned potential PET-MAD-S with D3 relaxed and varied the best of those, and DFT relaxed the lowest few. The free molecule is the lowest of up to four conformers, with its chain extended. A second search on the potential began from the lowest arrangements of the heads and their protons that it had found with ethyl tails.", "known_errors": "This kind of calculation missed our marks against measured monolayers, each of which was compared at its measured density, or else at the one with the lowest energy per molecule. For 33 layers the change of work function was off by 0.5 to 0.6 eV (69 to 87%, by the functional), mostly too negative, which is about as poor as guessing one value. Only 8 of those were measured from a clean face, and there rev-vdW-DF2 was off by 0.4 eV (56%). The tilts of 22 were off by 23° (109%), mostly too large. The thicknesses of 13 were off by 18%, and the densities of 18 by 19%, both mostly too small. The energies are unchecked. A second, harder search of 55 random layers found a packing over 0.1 eV lower for 3 of them, by up to 0.3 eV (16%). It moved their changes of work function, which depend strongly on the packing, by about 0.14 eV (12%) on average, and by up to 1.6 eV. Finer k-points moved 16 layers' energies by at most 0.02 eV (0.3% on average). The layer is a perfect crystal with at most three molecules in its cell, on a flat face. So small a cell can space the heads unevenly, which overstates a layer's crowding. A real layer has disordered chains, domains and pinholes, and may rebuild the face, as thiolates do on Cu, Ag and Au by binding adatoms. The search started from the stated form of the head, with acidic protons free to move, so another form may be lower. No barrier to forming the layer, or to its falling apart, was calculated. The energies leave out the entropy that a gas loses on binding, and any solvent, so they don't by themselves say which density forms. ", "face": {"name": "bare Cu₂O(111)", "made": "The slab was cut from the bulk crystal, with 4 trilayers, of which the lowest 2 are held. Its back is bare and relaxed. It keeps the lattice constants of r²SCAN+rVV10, and was relaxed again in each layer's own cell.", "reference": "In some cells the clean face takes another form, which in rev-vdW-DF2 lowers its energy by 0.13 eV per nm², and changes its work function by -0.13 eV. The energies and changes of work function all count from that form, whose gain per area and vacuum level are from runs in one such cell.", "caveat": "This is the stoichiometric face, whose singly bonded Cu have sunk sideways, 1.6 Å from their sites, and move easily. A face without them may be more stable, and wasn't tried."}, "molecule": {"formula": "C₆H₇N", "smiles": "Nc1ccccc1", "R": "phenyl"}, "equation": "R–NH₂ → RNH₂*", "notation": "* marks what is on the face, and a negative energy is downhill from the clean face and the gas. A tilt is from the face's normal, and the thickness runs from the clean face's highest atom to each molecule's highest, both other than H, and is averaged over the cell's molecules. The change of work function is that of the vacuum level over the face, against that under the slab. It leaves out band bending.", "layers": [{"molecules_per_nm²": 4.84, "area_per_molecule_Å²": 20.7, "molecules_in_the_cell": 3, "k_points": "2×3", "energy_of_the_equation_per_molecule_eV": {"rev-vdW-DF2": -1.32, "r²SCAN+rVV10": -1.44, "optB88-vdW": -1.51, "BEEF-vdW": -0.96}, "energy_per_area_in_rev-vdW-DF2_eV_per_nm²": -6.4, "change_of_work_function_eV": {"rev-vdW-DF2": -1.65, "r²SCAN+rVV10": -1.67, "optB88-vdW": -1.67, "BEEF-vdW": -1.6}, "tilt_of_each_tail_degrees": [19, 22, 41], "thickness_Å": 5.3, "each_molecule's_bonds_to_the_face_Å": ["none", "N–Cu 1.96", "N–Cu 1.95"], "packings_relaxed_with_the_potential": 239, "DFT's_other_packings_above_it_eV_per_molecule": [0.03, 0.15], "notes_on_the_results": {"doubts": ["Not every molecule has a bond to the face, going by distances.", "One of the face's Cu has moved by 1.1 Å under the layer, and the values include that change of the face."]}}, {"molecules_per_nm²": 3.23, "area_per_molecule_Å²": 31.0, "molecules_in_the_cell": 1, "k_points": "3×3", "energy_of_the_equation_per_molecule_eV": {"rev-vdW-DF2": -1.67, "r²SCAN+rVV10": -1.82, "optB88-vdW": -1.86, "BEEF-vdW": -1.34}, "energy_per_area_in_rev-vdW-DF2_eV_per_nm²": -5.4, "change_of_work_function_eV": {"rev-vdW-DF2": -1.77, "r²SCAN+rVV10": -1.8, "optB88-vdW": -1.79, "BEEF-vdW": -1.74}, "tilt_of_each_tail_degrees": [51], "thickness_Å": 3.9, "each_molecule's_bonds_to_the_face_Å": ["N–Cu 1.96"], "packings_relaxed_with_the_potential": 195, "DFT's_other_packings_above_it_eV_per_molecule": [0.01], "notes_on_the_results": {"doubts": ["One of the face's Cu has moved by 1.5 Å under the layer, and the values include that change of the face."]}}], "between_the_densities": {"molecules_per_nm²_with_the_lowest_energy_per_molecule": {"rev-vdW-DF2": 3.23, "r²SCAN+rVV10": 3.23, "optB88-vdW": 3.23, "BEEF-vdW": 3.23}, "one_density_is_within_0.05_eV_of_the_lowest_in_every_method": true, "energy_of_each_added_molecule_eV": {"from 3.23 to 4.84 per nm²": {"rev-vdW-DF2": -0.6, "r²SCAN+rVV10": -0.7, "optB88-vdW": -0.8, "BEEF-vdW": -0.2}}, "note": "An added molecule's energy is a small difference between two layers, which magnifies their errors several times."}, "structure_of_one_layer": {"molecules_per_nm²": 3.23, "cell_Å": [[2.991, -5.181, 0.0], [2.991, 5.181, 0.0], [0.0, 0.0, 36.0]], "atoms_Å": ["O 3.50 1.74 1.00 held", "Cu 0.98 -0.50 2.22 held", "Cu 2.12 2.66 1.72 held", "Cu 1.95 -2.58 1.63 held", "Cu 3.38 0.08 1.69 held", "O 3.50 -1.71 2.11 held", "O 2.84 -4.79 3.47 held", "Cu 3.04 -1.50 3.91 held", "Cu 4.33 1.22 4.16 held", "Cu 1.33 1.23 4.21 held", "Cu 2.77 3.87 4.25 held", "O 2.84 2.11 4.84 held", "O 2.75 -1.35 5.77", "Cu 2.76 2.10 6.68", "Cu 1.27 -0.49 6.52", "Cu 4.25 -0.49 6.51", "Cu 2.76 -3.07 6.53", "O 5.75 0.37 7.22", "O 2.68 2.11 8.53", "Cu 2.59 5.54 9.08", "Cu 4.10 -2.19 8.98", "Cu 4.23 3.05 9.01", "Cu 2.62 0.30 8.98", "O 2.69 -1.34 9.80", "N 2.14 5.62 10.98", "C 3.18 5.26 11.91", "C 3.40 3.92 12.23", "C 4.43 3.58 13.10", "C 5.25 4.57 13.65", "C 5.02 5.91 13.33", "C 4.00 6.26 12.45", "H 1.30 5.02 11.06", "H 1.85 6.60 11.11", "H 2.77 3.15 11.78", "H 4.60 2.53 13.36", "H 6.05 4.30 14.34", "H 5.64 6.69 13.78", "H 3.81 7.30 12.18"]}, "run_times": ["rev-vdW-DF2 relaxation of a molecule in VASP, with the learned potential PET-MAD-S choosing the steps (14 atoms): 173 s on 32 vCPUs (AMD EPYC).", "single points of a molecule in VASP, in rev-vdW-DF2, optB88-vdW, BEEF-vdW (14 atoms): 214 s on 32 vCPUs (AMD EPYC).", "single points of a molecule in VASP, in r²SCAN+rVV10 (14 atoms): 139 s on 32 vCPUs (AMD EPYC).", "search over packings with the learned potential PET-MAD-S and D3, 6 runs (78 to 90 atoms): 370 to 856 s each on 32 vCPUs (AMD EPYC, Intel Xeon).", "rev-vdW-DF2 relaxation in VASP, with the learned potential PET-MAD-S choosing the steps, 3 runs (90 atoms): 574 to 1,732 s each on 32 vCPUs (AMD EPYC).", "rev-vdW-DF2 relaxation in VASP, with the learned potential PET-MAD-S choosing the steps, 6 runs (24 to 48 atoms): 710 to 4,913 s each on 16 vCPUs (AMD EPYC).", "single points in VASP, in rev-vdW-DF2, optB88-vdW, BEEF-vdW (90 atoms): 935 s on 32 vCPUs (AMD EPYC).", "single points in VASP, in r²SCAN+rVV10, 4 runs (24 to 90 atoms): 270 to 1,372 s each on 32 vCPUs (AMD EPYC).", "single points in VASP, in rev-vdW-DF2, with spin (90 atoms): 884 s on 32 vCPUs (Intel Xeon).", "single points in VASP, in rev-vdW-DF2, optB88-vdW, BEEF-vdW, 3 runs (24 to 48 atoms): 670 to 1,292 s each on 16 vCPUs (AMD EPYC).", "search over packings with the learned potential PET-MAD-S and D3, 6 runs (34 to 38 atoms): 122 to 281 s each on 16 vCPUs (AMD EPYC, Intel Xeon).", "single points in VASP, in rev-vdW-DF2, with spin (38 atoms): 525 s on 16 vCPUs (AMD EPYC)."]}